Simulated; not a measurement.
{"material": "Pnma YF₃(010) on F-43m ZnTe(110)", "family": "junctions of semiconductors and insulators", "design": {"substrate": "ZnTe", "film": "YF3", "fit": 1}, "method": "One abrupt interface between two stoichiometric slabs in vacuum, at 0 K, with the film strained to the substrate. Indices are on the axes of each space group's standard setting. Each crystal was relaxed beforehand in r²SCAN+rVV10 in VASP. The learned potential PET-MAD ranked its faces and endings, and with D3 chose the arrangement, and but for magnetic metals and some other magnets set the film's thinning and inner displacements and each slab's far face, which DFT holds as they are. r²SCAN+rVV10 in our DFT code (PAW, 480 eV, dipole correction) relaxed up to 6 Å on each side of the interface, and the same atoms of each slab alone, for up to three pairs of endings. The values are those of the pair with the highest work of separation less the cost of its two cuts, which is the potential's less what the bare slabs gain in DFT. Band edges are those of the unstrained bulk crystals in HSE06, plus any spin–orbit shift from r²SCAN in VASP, lined up by the atoms' potentials in each slab's middle, and followed to the interface along any field there.", "check_against_measurements": {"summary": "The valence offsets were compared with published measurements on 103 pairs, whatever face was measured, and the conduction offsets on 40, many of them derived from measured gaps. They were 0.91 and 0.93 eV off (root mean square). Half of the valence offsets were within 0.38 eV, but 19 missed by over 1 eV, and the worst by 3.9 eV. Sorted afterwards, those with a face that is said to be made neutral by a partly filled plane, or with a warning of a field, did no better than predicting no change, and those with a gap of over 6 eV were about 1.2 eV off. The work and the dipole are unchecked. About a fifth of the library was added after this comparison: most of its magnets, ordered alloys and semimetals, every crystal of over 24 atoms, and those with Pr, Nd or a noble gas.", "properties": {"valence offset": {"bar": "missed, with a mean error in a change of 0.92 eV, against a bar of 0.35 and 1.76 for predicting no change", "least_change_taken_as_resolved": "0.95 eV"}, "conduction offset": {"bar": "missed, with a mean error in a change of 0.70 eV, against a bar of 0.35 and 1.42 for predicting no change", "least_change_taken_as_resolved": "0.95 eV"}}}, "known_limit": "Our DFT code often warns that a k-mesh, which is shifted off Γ, lacks the crystal's symmetry. For 107 bulk crystals with that warning, the HSE06 gaps were within 0.1 eV of VASP's. Its effect on the slabs is untested.", "warnings": ["Nothing tests how far the two crystals would react in time, or whether this interface could be grown. Other faces, endings or oxygen contents can give very different values."], "substrate": {"formula": "ZnTe", "space_group": "F-43m", "lattice_lengths_A": [6.085, 6.085, 6.085], "face": "(110)", "cells_in_the_ending": 1, "outer_planes_before_relaxing": "ZnTe, ZnTe at 2.2 Å", "on_the_relaxed_bare_face": "each element's outermost atom lies at a depth of 0.0 Å for Te and 0.7 Å for Zn", "hse06_gap_eV": 2.03, "r2scan_rvv10_gap_without_spin_orbit_coupling_eV": 1.83, "spin_orbit_coupling_included": true, "bare_ionisation_energy_eV": 5.37, "bare_electron_affinity_eV": 3.34}, "film": {"formula": "YF3", "space_group": "Pnma", "lattice_lengths_A": [6.37, 6.835, 4.34], "face": "(010)", "cells_in_the_ending": 1, "outer_planes_before_relaxing": "F₂, Y₂F₂ at 1.3 Å, F₂ at 2.6 Å", "on_the_relaxed_bare_face": "each element's outermost atom lies at a depth of 0.0 Å for F and 1.3 Å for Y", "note": "The lattice lengths are the unstrained crystal's, and the bare levels the strained film's.", "hse06_gap_eV": 10.31, "r2scan_rvv10_gap_without_spin_orbit_coupling_eV": 8.72, "spin_orbit_coupling_included": true, "bare_ionisation_energy_eV": 10.95, "bare_electron_affinity_eV": 0.64}, "fit": "1 cell of YF₃(010) on 1 of ZnTe(110), with [001] along [1-10], in 26.2 Å² and 66 atoms; the film is strained by −0.8% and −4.5% in the plane and +2.3% along its normal", "values": {"valence_offset_eV": -5.51, "conduction_offset_eV": 2.77, "work_of_separation_J_per_m2": 0.27, "shortest_distance_across_A": 2.62, "interface_dipole_eV": 0.08, "alignment": "straddling (type I), with the lower conduction edge in ZnTe and the higher valence edge in ZnTe"}, "standard_errors": {}, "definitions": {"valence_offset_eV": "The film's valence edge less the substrate's.", "conduction_offset_eV": "The film's conduction edge less the substrate's.", "work_of_separation_J_per_m2": "The energy to part the interface into two relaxed slabs, with the film still strained.", "shortest_distance_across_A": "The shortest distance between an atom of the substrate and one of the film.", "interface_dipole_eV": "How far joining raises the film's levels against the substrate's, from where a common vacuum level puts them."}, "search": ["the learned potential PET-MAD, with D3's dispersion, relaxed 32 placings, and has a work of separation of 0.29 J/m² for this one", "ZnTe ends, before relaxing and in one cell of its face, in ZnTe, ZnTe at 2.2 Å", "YF₃ ends, before relaxing and in one cell of its face, in F₂, Y₂F₂ at 1.3 Å, F₂ at 2.6 Å"], "other_endings": [], "bonding": "shortest distance across 2.62 Å (F–Zn, the film's atom first); contacts within 1.17 times their covalent radii and 0.7 Å of both atoms' shortest: Y–Te 3.8 per nm² at 3.51 Å", "structure": {"cell_A": [[4.303, 0.0, 0.0], [0.0, 6.085, 0.0], [0.0, 0.0, 53.76]], "symbols": "Zn Te Zn Te Zn Te Zn Te Zn Te Zn Te Zn Te Zn Te Zn Te F F Y Y F F F F F F Y Y F F F F F F Y Y F F F F F F Y Y F F F F F F Y Y F F F F F F Y Y F F F F", "substrate_atoms": 18, "positions_from_the_learned_potential_A": [[4.3, 5.62, 7.81], [2.15, 4.4, 7.08], [2.15, 3.06, 9.34], [4.3, 1.53, 9.45], [0.0, 6.07, 11.6], [2.15, 4.55, 11.55], [2.15, 3.04, 13.72], [0.0, 1.52, 13.72], [0.0, 0.0, 15.87], [2.15, 4.56, 15.87], [2.15, 3.04, 18.02], [0.0, 1.52, 18.02], [0.0, 6.08, 20.18], [2.15, 4.56, 20.16], [2.15, 3.04, 22.32], [4.3, 1.54, 22.3], [0.03, 5.79, 24.14], [2.16, 4.46, 24.49], [1.87, 4.29, 46.68], [2.89, 1.24, 46.68], [3.14, 3.0, 45.38], [1.61, 6.04, 45.37], [3.88, 5.15, 45.42], [0.88, 2.11, 45.42], [2.9, 1.2, 44.03], [1.85, 4.24, 44.03], [3.99, 3.24, 43.18], [0.77, 0.2, 43.18], [3.71, 1.43, 41.86], [1.05, 4.48, 41.86], [3.09, 5.37, 41.85], [1.67, 2.33, 41.85], [0.78, 0.2, 40.55], [3.98, 3.25, 40.54], [1.82, 4.24, 39.66], [2.93, 1.2, 39.66], [3.2, 3.02, 38.36], [1.55, 6.06, 38.36], [3.82, 5.16, 38.36], [0.93, 2.12, 38.36], [2.93, 1.2, 37.05], [1.82, 4.24, 37.05], [3.98, 3.25, 36.17], [0.78, 0.21, 36.17], [3.71, 1.43, 34.86], [1.05, 4.47, 34.86], [3.09, 5.37, 34.86], [1.67, 2.33, 34.86], [0.78, 0.2, 33.55], [3.98, 3.25, 33.55], [1.82, 4.24, 32.67], [2.93, 1.2, 32.67], [3.21, 3.03, 31.38], [1.55, 6.05, 31.37], [3.82, 5.17, 31.36], [0.94, 2.12, 31.34], [2.94, 1.21, 30.05], [1.85, 4.25, 30.03], [4.02, 3.29, 29.18], [0.79, 0.18, 29.13], [3.74, 1.46, 27.93], [1.0, 4.48, 27.77], [3.02, 5.4, 27.78], [1.72, 2.33, 27.83], [0.57, 0.25, 26.43], [4.02, 3.14, 26.58]], "relaxed_positions_A": [[4.3, 5.62, 7.81], [2.15, 4.4, 7.08], [2.15, 3.06, 9.34], [4.3, 1.53, 9.45], [0.0, 6.07, 11.6], [2.15, 4.55, 11.55], [2.15, 3.04, 13.72], [0.0, 1.52, 13.72], [0.0, 0.0, 15.87], [2.15, 4.56, 15.87], [2.15, 3.04, 18.02], [0.0, 1.52, 18.02], [0.01, 6.07, 20.15], [2.16, 4.56, 20.17], [2.15, 3.04, 22.34], [4.3, 1.53, 22.3], [0.04, 5.73, 24.06], [2.17, 4.42, 24.55], [1.86, 4.31, 46.72], [2.88, 1.26, 46.72], [3.13, 3.02, 45.42], [1.61, 6.06, 45.42], [3.87, 5.17, 45.47], [0.87, 2.13, 45.47], [2.89, 1.22, 44.08], [1.85, 4.26, 44.08], [3.98, 3.26, 43.22], [0.76, 0.22, 43.22], [3.7, 1.45, 41.91], [1.04, 4.5, 41.91], [3.08, 5.39, 41.9], [1.66, 2.35, 41.9], [0.77, 0.22, 40.59], [3.97, 3.27, 40.59], [1.81, 4.26, 39.71], [2.93, 1.22, 39.71], [3.19, 3.04, 38.4], [1.55, 6.08, 38.4], [3.81, 5.18, 38.4], [0.93, 2.14, 38.4], [2.92, 1.22, 37.09], [1.82, 4.26, 37.09], [3.97, 3.27, 36.21], [0.77, 0.22, 36.21], [3.7, 1.45, 34.9], [1.04, 4.49, 34.91], [3.08, 5.39, 34.9], [1.66, 2.35, 34.9], [0.77, 0.22, 33.6], [3.97, 3.27, 33.6], [1.81, 4.26, 32.72], [2.93, 1.22, 32.72], [3.19, 3.04, 31.41], [1.55, 6.07, 31.41], [3.82, 5.18, 31.42], [0.93, 2.13, 31.4], [2.93, 1.22, 30.11], [1.84, 4.27, 30.08], [4.01, 3.3, 29.25], [0.77, 0.21, 29.21], [3.74, 1.49, 27.96], [0.99, 4.51, 27.85], [3.01, 5.42, 27.86], [1.71, 2.36, 27.9], [0.61, 0.26, 26.55], [4.02, 3.18, 26.65]], "largest_force_eV_per_A": 0.088}, "notes_on_the_results": {"warnings": ["In the slab of YF₃, the elements' potentials have shifted from the bulk's by amounts that differ by 0.35 eV, and their mean places its edges."]}, "run_times": ["structure search with the learned potential PET-MAD and D3 (66 atoms): 218 s on 16 vCPUs (AMD EPYC).", "r²SCAN+rVV10 potentials and edges of a bulk crystal in our DFT code, 2 runs (2 to 16 atoms): 4 to 5 s each on 16 vCPUs (AMD EPYC).", "HSE06 band edges of a bulk crystal in our DFT code, 2 runs (2 to 16 atoms): 9 to 26 s each on 16 vCPUs (Intel Xeon).", "r²SCAN+rVV10 relaxation of a slab in our DFT code, 3 runs (18 to 66 atoms): 38 to 208 s each on 16 vCPUs (AMD EPYC, Intel Xeon).", "r²SCAN+rVV10 single point of a slab in our DFT code, 3 runs (18 to 66 atoms): 23 to 79 s each on 16 vCPUs (Intel Xeon)."]}